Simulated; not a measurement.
{"title": "Electromigration barriers: the Ni interstitial in Al3Ni", "crystal": {"formula": "Al3Ni", "structure": "space group Pnma", "space group": "Pnma (62)", "r²SCAN conventional cell's edges in Å, and its angles": [6.584, 7.307, 4.767, 90.0, 90.0, 90.0]}, "method": "Plane-wave PAW DFT in our DFT code, in a periodic cell of 128 sites, at the perfect crystal's lattice at 0 K, with no spin–orbit coupling or zero-point energy. The learned potential PET-MAD proposed the starting structures, and gives none of the values. Structures and vibrations are r²SCAN's, without spin, with 0.25 eV of Gaussian smearing and k-points about 0.24 Å⁻¹ apart. Energies are single points on an interpolated mesh that is three times as fine, extrapolated from 0.15 eV of smearing to none, each with a search for lower electronic and magnetic states at 0.33 Å⁻¹. PBEsol and RPBE take those structures, scaled to their own volumes of the crystal. The smooth cutoff's middle is 480 eV in r²SCAN and 360 eV in the others. Each energy is corrected to zero pressure, by r²SCAN's stress and bulk modulus.", "lab_check": "This method missed its lab check. The main method differed from the measured values of 12 energies of vacancies' formation and migration by 12% on average; 5 elements' activation energies of self-diffusion by 3% on average; 5 elements' diffusion coefficients at high temperatures by a factor of 6.9 on average (all too low); 7 tracers' activation energies in compounds by 27% on average (5 too high); and 4 tracers' diffusion coefficients in compounds by a factor of 110 on average (all too low). Those are in Al, Co, Cu, Mo, MoSi2, Ni2Si, Ni3Al, NiAl, TiAl and W, and we found no firm value for Ru, Rh or Ir. Only the compounds' tracers were outside our limits. Compounds were taken as exactly stoichiometric, though a slight excess of one element can move their energies by more than these misses.", "our_tests": "In r²SCAN, in five or six crystals of high symmetry, cells of over twice the size moved 24 single defects' formation energies by 2% on average (0.13 eV at most), and 10 vacancies' barriers by 2% (0.08 eV). One of those cells' 9 searches for an interstitial missed its lowest form, by 0.2 eV. Denser k-points moved such energies by under 1% on average, and prefactors by up to threefold. A second search, on another potential, repeated 20 of 20 defects' barriers, and VASP's single points differed on 13 by under 1% on average (0.04 eV at most). A search can still miss a lower form or route. ", "about": "As this defect travels it carries 1 Ni atom with it. A migration barrier is the highest saddle of the lowest route found on which the defect advances without end, over the lowest form that has the same atoms, which needn't lie on that route. How much it carries depends on its number too, so the activation energy adds its formation energy, with atoms taken from or given to the bulk. That is an effective energy at 300 °C, with the chemical potentials that the bulk's single defects set at the exact composition. Rates are from classical harmonic transition-state theory, with the forms in equilibrium with each other, and are poor for barriers under about 0.15 eV. All methods use r²SCAN's vibrations of all the free atoms, in which any mode under 1.0 THz counts as that, but for a saddle's unstable one. Diffusion is that of a walk on the listed hops. A hop with no prefactor of its own takes that of r²SCAN's limiting one, and a form with no vibrations of its own takes the entropy of r²SCAN's lowest. The walk's count of parallel paths can be threefold off. The temperatures stand for a working chip, an accelerated test and the hottest step in making its wiring, at zero pressure. The current's force isn't calculated here. Lengths are in Å, volumes in Å³, charges in e and moments in μB. Bader charges are rough, and are left out where the program found their basins unstable.", "search": {"about": "The potential tried the extra atom's hops, alone and in exchange with a neighbour. The defect could have at most two further misplaced atoms or empty sites, within about 5 Å. It sought no saddle over 7 eV. r²SCAN screened the likely hops by single points, and refined the lowest routes by climbing-image elastic bands.", "on the potential": {"forms": 2, "elastic bands": 94}, "in r²SCAN": {"single points": 10, "relaxations": 3, "elastic bands": 4}}, "effective formation energy of its lowest form, eV": {"r²SCAN": 1.17, "PBEsol": 1.16, "RPBE": 1.09, "spread": "0.08 eV, or 7% of their mean size"}, "supercell": [[-13.1669, 0.0, 0.0], [-6.5835, -7.3073, -9.5349], [6.5835, -7.3073, 9.5349]], "perfect crystal, in r²SCAN": {"Al": {"mean Bader charge": 1.48, "mean Bader volume": 8.9}, "Ni": {"mean Bader charge": -4.43, "mean Bader volume": 30.5}}, "forms, with energies over each method's lowest": [{"form": 1, "energy, eV": {"r²SCAN": 0.0, "PBEsol": 0.0, "RPBE": 0.0}, "in r²SCAN": {"parts": [{"part": "Ni interstitial", "neighbours": {"Al": "1 at 2.22, 2 at 2.26, 1 at 2.40, 2 at 2.44, 1 at 2.57", "Ni": "1 at 2.62, 1 at 2.71"}}], "other atoms far off any site, with that distance": [["Al", 0.62]], "structure": {"elements, in order": "Al96Ni33", "positions": [[-13.1138, -5.4853, -0.42], [-12.0368, -4.0569, -3.0133], [-12.0573, -6.8954, -3.0408], [-11.001, -3.224, -0.6287], [-8.7634, -4.0594, -4.1171], [-1.1393, -7.7049, 7.8212], [-8.7619, -6.8931, -4.1326], [-7.709, -3.2338, -1.7454], [-4.4142, -7.6991, 8.9154], [-9.8234, -5.4789, -1.9879], [-0.1039, -9.0932, 5.1906], [-3.3555, -9.1224, 6.7645], [-6.531, -5.4734, -0.3984], [-5.4572, -4.0752, -3.0193], [-5.4781, -6.8363, -2.9555], [-4.4087, -3.2436, -0.6475], [-15.3579, -4.0557, -4.1374], [-7.7113, -7.7212, 7.7913], [-15.3352, -6.8963, -4.1674], [-14.2817, -3.2412, -1.7377], [2.1894, -7.7254, 8.8786], [-3.2194, -5.4816, -1.9972], [-6.6519, -9.1222, 5.1846], [3.238, -9.1431, 6.748], [-6.5238, -5.4831, 4.3717], [-5.4518, -4.092, 1.7291], [-5.4608, -6.8987, 1.7324], [-4.4165, -3.2582, 4.1173], [-2.1692, -4.0711, 0.631], [-7.6625, -7.7221, -6.501], [-2.1662, -6.8981, 0.6288], [-1.1551, -3.2573, 3.0127], [-11.0164, -7.7187, -5.4158], [-3.231, -5.4959, 2.7816], [-0.051, -1.7761, 0.422], [-3.3201, -1.8235, 1.9798], [-13.0964, -12.8607, -0.373], [-12.0283, -11.3827, -3.0092], [-5.4528, -6.8944, 6.5182], [-10.9875, -10.5177, -0.6445], [-8.7722, -11.3832, -4.1288], [-7.7162, -7.7111, -1.7484], [-2.1795, -6.8932, 5.4214], [-7.6957, -10.5231, -1.7893], [-10.9976, -7.7066, -0.6495], [-9.8075, -12.7823, -1.9722], [-6.7391, -9.2291, -4.325], [-9.9414, -9.1219, -2.7956], [-13.0806, -5.4374, -5.1515], [-5.4509, -11.3793, 1.7303], [-11.9862, -6.894, -7.8199], [-4.4218, -10.5485, 4.1235], [-2.1505, -11.3771, 0.6494], [-1.1497, -7.7041, 3.0257], [-8.751, -6.8993, -8.881], [-1.1404, -10.546, 3.049], [-4.4204, -7.7189, 4.1229], [-9.7977, -5.4818, -6.7367], [-0.0633, -9.0797, 0.3827], [-3.3482, -9.1395, 1.9765], [0.0511, -5.4707, 4.3714], [1.1032, -4.0711, 1.7272], [1.1096, -6.8801, 1.7326], [2.1616, -3.2988, 4.1158], [-8.7529, -4.0561, 0.6434], [-14.027, -7.7745, -6.4269], [-8.7604, -6.8916, 0.637], [-7.6837, -3.2581, 3.0285], [-4.6089, -7.9066, -5.151], [-9.8183, -5.4886, 2.7736], [-6.6449, -1.824, 0.3915], [-9.9368, -1.8481, 1.9984], [-6.5078, -12.8129, -0.4041], [-5.444, -11.3955, -3.0099], [1.1197, -6.8973, 6.509], [-4.407, -10.5486, -0.6461], [-15.3315, -11.3854, -4.1238], [-14.2998, -7.7169, -1.77], [-8.7494, -6.9005, 5.4117], [-14.267, -10.5651, -1.7227], [-4.4084, -7.7264, -0.639], [-3.2168, -12.7909, -1.9839], [-13.2341, -9.1965, -4.3158], [-3.3279, -9.1533, -2.7686], [-6.5522, -5.4756, -5.1456], [1.0237, -11.3037, 1.6811], [-5.2835, -6.841, -7.6215], [2.0574, -10.4685, 4.1946], [-8.6502, -11.369, 0.5207], [-7.713, -7.7225, 3.0204], [-15.3875, -6.9063, -8.7814], [-7.6487, -10.5181, 3.0237], [2.1688, -7.7069, 4.1031], [-16.4128, -4.8728, -6.8576], [-6.6361, -9.1333, 0.3873], [-9.9547, -9.2027, 1.9757], [-7.4512, -5.47, -2.6459], [-10.7251, -5.4762, -4.4906], [-12.3102, -1.8178, -2.1036], [-9.0211, -1.8293, -0.2814], [-14.0305, -5.4748, -2.6807], [-4.1603, -5.4955, -4.5739], [-5.7286, -1.8235, -2.1147], [-2.4256, -1.8316, -0.2729], [-0.8674, -5.481, 2.1093], [-4.1463, -5.4863, 0.2539], [-12.2499, -9.1774, -6.9302], [-9.0379, -9.1318, -5.0504], [-0.8579, -5.4805, 6.8917], [-4.1529, -5.485, 5.0341], [-12.3079, -9.1272, -2.1116], [-9.0104, -9.1171, -0.2792], [-0.8356, -12.7978, 2.1216], [-4.133, -12.7833, 0.2564], [-5.7192, -9.1296, 2.6411], [-2.4515, -9.1296, 4.5069], [-7.4417, -5.4902, 2.1086], [-10.7345, -5.4721, 0.2617], [-5.7564, -9.1793, -6.8666], [-15.6039, -9.1614, -5.0294], [-7.4308, -5.4833, 6.8896], [2.4383, -5.4939, 5.0369], [-5.7199, -9.1272, -2.1316], [-2.4329, -9.1374, -0.2815], [-7.4265, -12.7867, 2.1417], [-10.7348, -12.7303, 0.255], [0.8177, -9.0942, 2.6466], [-9.0282, -9.1322, 4.4921], [3.5923, 0.2665, 3.0659]]}}}, {"form": 2, "energy, eV": {"r²SCAN": 0.33, "PBEsol": 0.26, "RPBE": 0.25}, "in r²SCAN": {"parts": [{"part": "Ni interstitial", "neighbours": {"Al": "1 at 2.20, 2 at 2.23, 1 at 2.30, 2 at 2.48", "Ni": "1 at 2.40, 1 at 2.57"}}]}}], "hops, with energies likewise": [{"hop": 1, "from form": 1, "to form": 1, "moves": ["Ni goes 1.58 Å"], "saddle, eV": {"r²SCAN": 0.36, "PBEsol": 0.34, "RPBE": 0.3}}, {"hop": 2, "from form": 2, "to form": 1, "moves": ["Ni goes 2.34 Å along about ⟨11-1⟩"], "saddle, eV": {"r²SCAN": 0.82, "PBEsol": 0.78, "RPBE": 0.73}, "r²SCAN Vineyard prefactor from form 1, THz": 4.2}, {"hop": 3, "from form": 2, "to form": 1, "moves": ["Ni goes 2.8 Å"], "saddle, eV": {"r²SCAN": 1.39, "PBEsol": 1.34, "RPBE": 1.24}, "r²SCAN Vineyard prefactor from form 1, THz": 16.0}], "directions": {"along a": {"the hops in one period of r²SCAN's route, each in some orientation and sense": [3, 1, 3, 2, 1, 2], "limiting hop": {"r²SCAN": 3, "PBEsol": 3, "RPBE": 3}, "migration barrier, eV": {"r²SCAN": 1.39, "PBEsol": 1.34, "RPBE": 1.24, "spread": "0.16 eV, or 12% of their mean size"}, "activation energy, with its formation, eV": {"r²SCAN": 2.56, "PBEsol": 2.5, "RPBE": 2.33, "spread": "0.24 eV, or 10% of their mean size"}, "r²SCAN migration volume": 2.5, "rates": {"r²SCAN unstable mode, i THz": 2.9, "r²SCAN Vineyard prefactor from form 1, in the fixed cell, THz": 16.0, "prefactor with thermal expansion, as used, THz": 39.0, "log10 of the passages over one such saddle each way, per second, over the number of defects in the lowest form": {"100 °C": {"r²SCAN": -5.2, "PBEsol": -4.6, "RPBE": -3.1, "spread": 2.1}, "300 °C": {"r²SCAN": 1.3, "PBEsol": 1.8, "RPBE": 2.7, "spread": 1.4}, "400 °C": {"r²SCAN": 3.1, "PBEsol": 3.5, "RPBE": 4.3, "spread": 1.2}}}, "log10 of the defect's own diffusion coefficient at 300 °C, in cm²/s": {"r²SCAN": -13.6, "PBEsol": -13.2, "RPBE": -12.2}, "limiting saddle, in r²SCAN": {"moving atoms": [{"element": "Ni", "off the straight line": 0.18, "neighbours": {"Al": "1 at 2.20, 1 at 2.24, 1 at 2.27, 1 at 2.56, 1 at 2.65, 1 at 2.66", "Ni": "1 at 2.56, 1 at 2.79"}}], "structure": {"elements, in order": "Al96Ni33", "positions": [[-13.1269, -5.4622, -0.4048], [-11.9879, -4.1152, -2.9543], [-12.0688, -6.9098, -3.0502], [-10.9856, -3.225, -0.6079], [-8.7652, -4.0699, -4.1], [-1.1069, -7.7158, 7.8076], [-8.7444, -6.8983, -4.1453], [-7.7079, -3.2327, -1.7334], [-4.4194, -7.7098, 8.8882], [-9.8107, -5.5052, -1.993], [-0.0614, -9.1282, 5.1608], [-3.361, -9.1221, 6.7702], [-6.4793, -5.4496, -0.4303], [-5.4671, -4.0624, -3.0179], [-5.4511, -6.8864, -3.034], [-4.421, -3.2308, -0.6349], [-15.3345, -4.0718, -4.1578], [-7.7102, -7.7229, 7.8038], [-15.3417, -6.8781, -4.1336], [-14.2965, -3.2476, -1.7342], [2.1485, -7.7063, 8.8942], [-3.2259, -5.4592, -1.9946], [-6.6198, -9.4199, 5.3026], [3.2218, -9.1279, 6.7842], [-6.4964, -5.189, 4.4342], [-5.4681, -4.0711, 1.753], [-5.404, -6.8972, 1.6882], [-4.3929, -3.2371, 4.1321], [-2.1744, -4.0537, 0.6497], [-7.7051, -7.7347, -6.5159], [-2.1759, -6.8967, 0.6435], [-1.1214, -3.2443, 3.0282], [-11.005, -7.729, -5.4091], [-3.2322, -5.4707, 2.7958], [-0.0736, -1.8338, 0.4049], [-3.3578, -1.8297, 1.9842], [-13.1232, -12.8062, -0.397], [-12.0187, -11.3833, -2.9709], [-5.5358, -6.9335, 6.4258], [-11.017, -10.5639, -0.6651], [-8.7351, -11.3656, -4.1131], [-7.6995, -7.7434, -1.8075], [-2.1527, -6.8952, 5.4311], [-7.6969, -10.536, -1.7465], [-11.0316, -7.7181, -0.6552], [-9.8201, -12.8097, -1.9875], [-6.636, -9.1322, -4.3757], [-9.9387, -9.125, -2.7909], [-13.0883, -5.4082, -5.1716], [-5.4986, -11.3701, 1.7505], [-12.07, -6.8852, -7.7796], [-4.3929, -10.5794, 4.1226], [-2.1753, -11.3762, 0.6377], [-1.179, -7.7055, 3.0364], [-8.7684, -6.9013, -8.8897], [-1.1982, -10.5789, 3.0478], [-4.3518, -7.7153, 4.1016], [-9.8351, -5.4902, -6.7534], [-0.0712, -9.1386, 0.4058], [-3.3345, -9.153, 1.9587], [0.0531, -5.4893, 4.3555], [1.1309, -4.1008, 1.7591], [1.0727, -6.9154, 1.716], [2.1727, -3.247, 4.1127], [-8.7432, -4.0554, 0.6681], [-14.2913, -7.6984, -6.4955], [-8.7101, -6.7554, 0.424], [-7.7476, -3.2333, 3.0071], [-4.4188, -7.7061, -5.412], [-9.7801, -5.612, 2.7363], [-6.6465, -1.8323, 0.4131], [-9.9305, -1.8091, 1.9853], [-6.5034, -12.8044, -0.4126], [-5.4543, -11.376, -3.037], [1.1453, -6.9114, 6.4624], [-4.4329, -10.5434, -0.634], [-15.3797, -11.365, -4.1179], [-14.2954, -7.7127, -1.7461], [-8.8179, -6.855, 5.474], [-14.2917, -10.5395, -1.7426], [-4.4021, -7.7128, -0.666], [-3.2489, -12.7607, -1.9489], [-13.237, -9.1777, -4.3812], [-3.3564, -9.1331, -2.7851], [-6.5355, -5.478, -5.1656], [1.0163, -11.413, 1.7457], [-5.4584, -6.8992, -7.7879], [2.1789, -10.5126, 4.1642], [-8.725, -11.4365, 0.5488], [-7.063, -7.5512, 3.6414], [-15.3369, -6.896, -8.8677], [-7.8161, -10.355, 2.9083], [2.2925, -7.7718, 3.9996], [-16.4126, -5.3953, -6.7638], [-6.6628, -9.0692, 0.4026], [-10.3249, -9.4645, 1.7298], [-7.4391, -5.4777, -2.6566], [-10.7225, -5.5059, -4.4891], [-12.3055, -1.8364, -2.0602], [-9.0146, -1.8199, -0.2608], [-14.0243, -5.4778, -2.665], [-4.1575, -5.4626, -4.5054], [-5.7309, -1.8227, -2.1205], [-2.4508, -1.8205, -0.2688], [-0.8715, -5.4774, 2.1122], [-4.1322, -5.4647, 0.2521], [-12.32, -9.1322, -6.8754], [-9.017, -9.1351, -5.0408], [-0.8466, -5.479, 6.8919], [-4.1251, -5.4721, 5.0691], [-12.32, -9.1366, -2.1364], [-9.0248, -9.1185, -0.2453], [-0.88, -12.8117, 2.1217], [-4.1617, -12.7832, 0.2929], [-5.6622, -9.1475, 2.6188], [-2.4502, -9.1395, 4.5315], [-7.4081, -5.5382, 2.1579], [-10.7566, -5.4619, 0.2345], [-5.7171, -9.1458, -6.8901], [-15.6168, -9.1167, -5.0376], [-7.4562, -5.4612, 6.9113], [2.4171, -5.4833, 4.9947], [-5.7269, -9.1309, -2.1232], [-2.4394, -9.1328, -0.2866], [-7.4628, -12.7385, 2.1408], [-10.7491, -12.7983, 0.2615], [0.7381, -9.1553, 2.7117], [-8.938, -9.1116, 4.6338], [4.3598, 6.6667, 2.3568]]}}}, "along b": {"the hops in one period of r²SCAN's route, each in some orientation and sense": [2, 1, 2, 2, 1, 2], "limiting hop": {"r²SCAN": 2, "PBEsol": 2, "RPBE": 2}, "migration barrier, eV": {"r²SCAN": 0.82, "PBEsol": 0.78, "RPBE": 0.73, "spread": "0.09 eV, or 12% of their mean size"}, "activation energy, with its formation, eV": {"r²SCAN": 1.99, "PBEsol": 1.94, "RPBE": 1.82, "spread": "0.17 eV, or 9% of their mean size"}, "r²SCAN migration volume": 3.7, "rates": {"r²SCAN unstable mode, i THz": 1.9, "r²SCAN Vineyard prefactor from form 1, in the fixed cell, THz": 4.2, "prefactor with thermal expansion, as used, THz": 16.0, "log10 of the passages over one such saddle each way, per second, over the number of defects in the lowest form": {"100 °C": {"r²SCAN": 2.1, "PBEsol": 2.6, "RPBE": 3.3, "spread": 1.2}, "300 °C": {"r²SCAN": 6.0, "PBEsol": 6.3, "RPBE": 6.8, "spread": 0.8}, "400 °C": {"r²SCAN": 7.0, "PBEsol": 7.3, "RPBE": 7.7, "spread": 0.7}}}, "log10 of the defect's own diffusion coefficient at 300 °C, in cm²/s": {"r²SCAN": -9.5, "PBEsol": -9.2, "RPBE": -8.7}, "limiting saddle, in r²SCAN": {"moving atoms": [{"element": "Ni", "off the straight line": 0.24, "neighbours": {"Al": "3 at 2.19, 1 at 2.48, 1 at 2.49", "Ni": "1 at 2.45, 1 at 2.54, 1 at 2.73"}}], "structure": {"elements, in order": "Al96Ni33", "positions": [[-13.1708, -5.484, -0.408], [-12.0293, -4.0947, -2.9882], [-12.0875, -6.9056, -3.0642], [-11.0079, -3.1992, -0.6325], [-8.7314, -4.0829, -4.1141], [-1.1171, -7.7171, 7.7965], [-8.7261, -6.9191, -4.1073], [-7.718, -3.2378, -1.7357], [-4.4185, -7.7078, 8.8936], [-9.8499, -5.4851, -2.0168], [-0.0457, -9.138, 5.1756], [-3.3622, -9.1272, 6.7524], [-6.5262, -5.4478, -0.3767], [-5.4752, -4.0701, -3.0303], [-5.4643, -6.8998, -3.0302], [-4.4323, -3.2606, -0.6278], [-15.3407, -4.0642, -4.1485], [-7.711, -7.7315, 7.8115], [-15.332, -6.8846, -4.141], [-14.303, -3.2495, -1.7361], [2.1714, -7.7397, 8.9071], [-3.2403, -5.4767, -1.9935], [-6.6253, -9.3147, 5.2423], [3.2184, -9.1601, 6.7889], [-6.5369, -5.341, 4.4166], [-5.4749, -4.0963, 1.7638], [-5.4828, -6.9606, 1.6919], [-4.4219, -3.247, 4.1298], [-2.1966, -4.0801, 0.6553], [-7.706, -7.7223, -6.5013], [-2.1699, -6.9058, 0.6528], [-1.1312, -3.2467, 3.0206], [-10.9946, -7.7321, -5.4098], [-3.258, -5.5042, 2.7848], [-0.0739, -1.8136, 0.4101], [-3.3569, -1.832, 1.9903], [-13.1038, -12.7942, -0.3872], [-12.0352, -11.3848, -2.9939], [-5.4976, -6.9118, 6.4903], [-11.0163, -10.5413, -0.6447], [-8.7656, -11.4084, -4.1678], [-7.6298, -7.7633, -1.6735], [-2.1754, -6.9079, 5.402], [-7.7797, -10.5594, -1.8619], [-11.1007, -7.7169, -0.6745], [-9.8227, -12.8092, -1.9962], [-6.6387, -9.142, -4.3815], [-9.952, -9.1145, -2.7839], [-13.0933, -5.4262, -5.1832], [-5.3705, -11.424, 1.7827], [-12.0573, -6.9007, -7.8032], [-4.3838, -10.565, 4.141], [-2.1403, -11.3826, 0.6795], [-1.1125, -7.7326, 3.0315], [-8.7319, -6.9166, -8.8833], [-1.0998, -10.5518, 3.0469], [-4.4386, -7.7325, 4.1287], [-9.7858, -5.5269, -6.7291], [-0.0587, -9.1405, 0.4102], [-3.3267, -9.1394, 1.992], [0.0532, -5.496, 4.3635], [1.098, -4.0548, 1.743], [1.1116, -6.8848, 1.7299], [2.169, -3.2407, 4.1132], [-8.7814, -4.0156, 0.6734], [-14.2877, -7.6977, -6.5173], [-8.9487, -6.673, 0.4432], [-7.7315, -3.2552, 3.0229], [-4.4214, -7.7104, -5.4117], [-9.8283, -5.4775, 2.794], [-6.6476, -1.8431, 0.4087], [-9.9355, -1.7995, 1.9887], [-6.5024, -12.705, -0.4068], [-5.4597, -11.3937, -3.0374], [1.1291, -6.9069, 6.5165], [-4.2534, -10.6159, -0.7293], [-15.363, -11.3635, -4.104], [-14.3005, -7.7109, -1.7399], [-8.8377, -6.8794, 5.5182], [-14.2997, -10.5568, -1.7326], [-4.3664, -7.7436, -0.6847], [-3.2327, -12.8139, -1.9581], [-13.2414, -9.1536, -4.3864], [-3.3287, -9.1131, -2.8258], [-6.517, -5.4891, -5.1664], [1.1366, -11.3675, 1.7391], [-5.4567, -6.8902, -7.788], [2.2001, -10.5321, 4.1075], [-8.7709, -11.3581, 0.6007], [-7.4755, -7.5991, 3.4782], [-15.3188, -6.8716, -8.9001], [-7.7169, -10.4254, 2.937], [2.1622, -7.7182, 4.1385], [-16.3889, -5.4619, -6.7585], [-6.431, -9.5513, 0.1687], [-9.8976, -9.007, 1.9595], [-7.4511, -5.5062, -2.6028], [-10.7185, -5.4991, -4.4877], [-12.3167, -1.8283, -2.0909], [-9.0194, -1.8091, -0.2672], [-14.0395, -5.4738, -2.6722], [-4.1515, -5.4733, -4.5055], [-5.737, -1.8334, -2.1004], [-2.4448, -1.8487, -0.2549], [-0.8719, -5.4871, 2.1228], [-4.1654, -5.5117, 0.2665], [-12.3223, -9.1418, -6.8774], [-9.0196, -9.1485, -5.0316], [-0.8554, -5.4988, 6.8692], [-4.1551, -5.4908, 5.045], [-12.3387, -9.1453, -2.146], [-9.0728, -9.135, -0.3552], [-0.8413, -12.7891, 2.1267], [-4.1156, -12.8257, 0.2796], [-5.6719, -9.1702, 2.6391], [-2.4266, -9.144, 4.5147], [-7.467, -5.5307, 2.107], [-10.8341, -5.4163, 0.2143], [-5.7341, -9.133, -6.8791], [-15.607, -9.119, -5.0591], [-7.4466, -5.4786, 6.9118], [2.4163, -5.4764, 5.0309], [-5.6873, -9.1712, -2.1535], [-2.4017, -9.1406, -0.2552], [-7.4359, -12.7399, 2.1102], [-10.7284, -12.7875, 0.2628], [0.8811, -9.1286, 2.6485], [-9.0102, -9.1197, 4.5756], [5.5391, 6.4575, 1.371]]}}}, "along c": {"the hops in one period of r²SCAN's route, each in some orientation and sense": [3, 2, 3, 2], "limiting hop": {"r²SCAN": 3, "PBEsol": 3, "RPBE": 3}, "energies and rates": "the same as along a", "log10 of the defect's own diffusion coefficient at 300 °C, in cm²/s": {"r²SCAN": -13.9, "PBEsol": -13.5, "RPBE": -12.5}}}, "for reference, copper's vacancy, calculated alike": {"migration barrier, eV": {"r²SCAN": 0.81, "PBEsol": 0.82, "RPBE": 0.69}, "activation energy, with its formation, eV": {"r²SCAN": 1.96, "PBEsol": 2.07, "RPBE": 1.68}}, "run_times": ["r²SCAN relaxation of the crystal, and its stresses in each functional, in our DFT code (16 atoms): 195 s on 16 vCPUs (AMD EPYC).", "r²SCAN relaxation in our DFT code (128 atoms): 8 s on one H200.", "r²SCAN single point, with a search for lower electronic states, in our DFT code (128 atoms): 19 s on one H200.", "PBEsol single point, with a search for lower electronic states, in our DFT code (128 atoms): 12 s on one H200.", "RPBE single point, with a search for lower electronic states, in our DFT code (128 atoms): 12 s on one H200.", "r²SCAN vibrations in our DFT code, 2 runs (128 atoms): 22 to 23 s each on one H200.", "search for forms and paths on a learned potential (129 atoms): 940 s on 16 vCPUs (AMD EPYC).", "r²SCAN single points on proposed structures in our DFT code, 2 runs (129 atoms): 155 to 304 s each on 16 vCPUs (Intel Xeon).", "r²SCAN relaxation in our DFT code, 3 runs (129 atoms): 36 to 161 s each on 16 vCPUs (AMD EPYC, Intel Xeon).", "r²SCAN climbing-image elastic band in our DFT code, 4 runs (129 atoms): 272 to 1,299 s each on 16 vCPUs (AMD EPYC, Intel Xeon).", "r²SCAN single point, with a search for lower electronic states, in our DFT code, 5 runs (129 atoms): 243 to 911 s each on 16 vCPUs (AMD EPYC, Intel Xeon).", "PBEsol single point, with a search for lower electronic states, in our DFT code, 5 runs (129 atoms): 93 to 395 s each on 16 vCPUs (AMD EPYC, Intel Xeon).", "RPBE single point, with a search for lower electronic states, in our DFT code, 5 runs (129 atoms): 120 to 604 s each on 16 vCPUs (AMD EPYC, Intel Xeon).", "r²SCAN vibrations, for some of the atoms, in our DFT code, 9 runs (129 atoms): 2,598 to 9,174 s each on 16 vCPUs (AMD EPYC, Intel Xeon, Intel Xeon 6975P-C, Intel Xeon Platinum 8488C).", "r²SCAN vibrations, for some of the atoms, in our DFT code, 18 runs (129 atoms): 92 to 120 s each on one H100."]}